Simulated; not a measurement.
{"formula": "InHfF5", "space_group": "P2_1/c", "property": "Bader charges", "method": {"name": "r²SCAN, with Bader's analysis of the density", "program": "our DFT code", "known_error": "In our tests on over 100 crystals, our DFT code's and VASP's mean charges of an element differed by 0.01 e in the median, and by about 0.3 e at most, in perchlorates, where our DFT code's match a calculation with all the electrons."}, "notes": ["A Bader charge is not an oxidation state: in a salt it's usually smaller, and in an alloy it also counts how the atoms share the space.", "Our own script averages the atoms' charges, and gives any maximum of the density on a bond between two like atoms of a non-metal or metalloid to those atoms.", "The values leave out spin–orbit coupling.", "The remaining notes are on the crystal's structure and ground state.", "The gap of a halide in r²SCAN is typically 25 to 35% too narrow, by our tests."], "values": {"mean_charges_e": {"In": 0.94, "Hf": 2.94, "F": -0.78}, "mean_basin_volumes_Å3": {"In": 28.9, "Hf": 9.2, "F": 13.3}}, "structure": {"cell": {"a": 7.434, "b": 7.894, "c": 7.834, "beta": 114.32}, "sites": [["In", "4e", 0.0187, 0.0992, 0.2963], ["Hf", "4e", 0.4856, 0.6635, 0.6608], ["F", "4e", 0.1942, 0.7077, 0.5872], ["F", "4e", 0.2308, 0.2218, 0.6763], ["F", "4e", 0.3271, 0.0128, 0.9391], ["F", "4e", 0.4705, 0.7124, 0.9249], ["F", "4e", 0.4801, 0.5626, 0.2023]], "relaxed_in": "r²SCAN", "starting_structure": "a guess, made by putting other elements into another crystal's structure, and relaxing or resizing it with learned potentials"}, "ground_state": {"method": "r²SCAN", "program": "our DFT code", "energy_above_hull_meV_per_atom": 7, "magnetic_order": "none"}, "run_times": {"this_property": ["Our DFT code, r²SCAN single point with Bader charges (28 atoms, 90 k-points): 22 s on 16 vCPUs (AMD EPYC)."]}}